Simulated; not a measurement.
{"material": "Fm-3m Co₂FeSi(110) on F-43m GaP(110)", "family": "metals on semiconductors and insulators", "design": {"substrate": "GaP", "film": "Co2FeSi", "fit": 1}, "method": "One abrupt interface between two stoichiometric slabs in vacuum, at 0 K, with the film strained to the substrate. Indices are on the axes of each space group's standard setting. Each crystal was relaxed beforehand in r²SCAN+rVV10 in VASP. The learned potential PET-MAD ranked its faces and endings, and with D3 chose the arrangement, and but for magnetic metals and some other magnets set the film's thinning and inner displacements and each slab's far face, which DFT holds as they are. r²SCAN+rVV10 in our DFT code (PAW, 480 eV, dipole correction) relaxed up to 6 Å on each side of the interface, and the same atoms of each slab alone, for up to three pairs of endings. The values are those of the pair with the highest work of separation less the cost of its two cuts, which is the potential's less what the bare slabs gain in DFT. Band edges are those of the unstrained bulk crystals in HSE06, plus any spin–orbit shift from r²SCAN in VASP, lined up by the atoms' potentials in each slab's middle, and followed to the interface along any field there.", "check_against_measurements": {"summary": "The barriers were compared with published measurements on 249 pairs, whatever face was measured and with a pair's two barriers related by its measured gap, and were 0.45 eV off for electrons and 0.53 for holes (root mean square), with the largest misses on wide gaps. Their differences between two substrates under one metal beat predicting none, though for electrons only narrowly without the gaps of over 5 eV, but those between two metals on one substrate didn't: they were 0.44 eV off against 0.38, though 70% of those measured at 0.2 eV or more had the right sign. The works were compared with those of 62 pairs, mostly from liquid drops on ceramics or glass and then raised by 28% (the median by which the solid metals' calculated surface energies exceed their liquids' measured surface tensions), and were 0.76 J/m² too high on average, most of all on nitrides, SiC and diamond, and their differences were worse than predicting none (1.04 against 0.54 J/m²). The dipole is unchecked. Where two metals' barriers were calculated to differ by 0.65 eV or more, the measured difference was typically a third of that, so a ranking of metals is the calculation's, and may not hold in real contacts. The 25 electron barriers that were calculated at 0.6 eV or less, with 1.5 eV or more for holes, were 0.5 eV too low on average. About a fifth of the library was added after this comparison: most of its magnets, ordered alloys and semimetals, every crystal of over 24 atoms, and those with Pr, Nd or a noble gas. Eleven electron barriers with those metals, seven of them Cr's, were then 0.77 eV off, or 0.43 without Cr on BN, which was 2.2 eV too low. Three more were stopped unfinished.", "properties": {"electron barrier": {"bar": "missed, with an error in a change of substrate of 0.63 eV, against a bar of 0.40 and 1.31 for predicting no change", "least_change_taken_as_resolved": "0.65 eV"}, "hole barrier": {"bar": "missed, with an error in a change of substrate of 0.80 eV, against a bar of 0.40 and 1.71 for predicting no change", "least_change_taken_as_resolved": "0.8 eV"}}, "failed": {"a barrier's change between two metals on one substrate": "an error of 0.44 eV, against a bar of 0.40 and 0.38 for predicting no change", "work of separation": "an error in a change of 1.04 J/m², against a bar of 0.45 and 0.54 for predicting no change"}}, "known_limit": "Against measurements of liquid metals on crystals with a gap, this method's works of separation did worse than predicting no change. They are those of ideal, clean faces, and can be many times the measured ones, above all on diamond, SiC and nitrides. Our DFT code often warns that a k-mesh, which is shifted off Γ, lacks the crystal's symmetry. For 107 bulk crystals with that warning, the HSE06 gaps were within 0.1 eV of VASP's. Its effect on the slabs is untested.", "warnings": ["r²SCAN often makes a magnetic metal's moments too large, as it may Co₂FeSi's.", "Nothing tests whether the two crystals would react, or whether this interface could be grown. Other faces, endings or oxygen contents can give very different values."], "substrate": {"formula": "GaP", "space_group": "F-43m", "lattice_lengths_A": [5.434, 5.434, 5.434], "face": "(110)", "cells_in_the_ending": 1, "outer_planes_before_relaxing": "GaP, GaP at 1.9 Å", "hse06_gap_eV": 2.21, "r2scan_rvv10_gap_without_spin_orbit_coupling_eV": 1.79, "spin_orbit_coupling_included": true, "bare_ionisation_energy_eV": 5.75, "bare_electron_affinity_eV": 3.53}, "film": {"formula": "Co2FeSi", "space_group": "Fm-3m", "lattice_lengths_A": [5.587, 5.587, 5.587], "face": "(110)", "cells_in_the_ending": 1, "outer_planes_before_relaxing": "Co₂FeSi, Co₂FeSi at 2.0 Å", "note": "The lattice lengths are the unstrained crystal's, and the bare levels the strained film's.", "bare_work_function_eV": 5.02}, "fit": "1 cell of Co₂FeSi(110) on 1 of GaP(110), with [1-10] along [1-10], in 20.9 Å² and 44 atoms; the film is strained by −2.7% and −2.7% in the plane and +3.0% along its normal", "values": {"electron_barrier_eV": 0.58, "hole_barrier_eV": 1.64, "work_of_separation_J_per_m2": 2.17, "shortest_distance_across_A": 2.25, "interface_dipole_eV": 0.91}, "standard_errors": {}, "definitions": {"electron_barrier_eV": "The substrate's conduction edge less the Fermi level.", "hole_barrier_eV": "The Fermi level less the substrate's valence edge.", "work_of_separation_J_per_m2": "The energy to part the interface into two relaxed slabs, with the film still strained.", "shortest_distance_across_A": "The shortest distance between an atom of the substrate and one of the film.", "interface_dipole_eV": "How far joining raises the film's levels against the substrate's, from where a common vacuum level puts them."}, "search": ["the learned potential PET-MAD, with D3's dispersion, relaxed 32 placings, and has a work of separation of 2.19 J/m² for this one", "GaP ends, before relaxing and in one cell of its face, in GaP, GaP at 1.9 Å", "Co₂FeSi ends, before relaxing and in one cell of its face, in Co₂FeSi, Co₂FeSi at 2.0 Å", "the potential has no spin, and was given Ni in place of Co and Cr in place of Fe", "in the search, magnetic Co₂FeSi kept its bulk's structure throughout"], "other_endings": [], "bonding": "shortest distance across 2.25 Å (Co–P, the film's atom first); contacts within 1.17 times their covalent radii and 0.7 Å of both atoms' shortest: Co–P 9.6 per nm² at 2.25–2.38 Å, Fe–Ga 4.8 per nm² at 2.45 Å, Si–Ga 4.8 per nm² at 2.51 Å, Fe–P 9.6 per nm² at 2.56–2.61 Å, Co–Ga 9.6 per nm² at 2.75–2.82 Å", "magnetism": ["bulk Co₂FeSi is ferromagnetic, with 1.5 µB on Co and 3.1 µB on Fe and 6.0 µB for each formula unit, which came lowest from 10 collinear starts in VASP's r²SCAN before it was relaxed, by 186 meV for each magnetic atom; longer and non-collinear orders weren't tried, and the real crystal's may differ", "in our DFT code's spheres, which differ from VASP's, its magnetic atoms nearest the interface have 1.3 to 1.5 µB on Co and 2.9 µB on Fe, against 1.4 µB on Co and 3.1 µB on Fe at the bare face; inside the slab they have 1.5 µB on Co and 3.0 µB on Fe", "with spins started as in the bulk, the joined cell has 34.7 µB, and its parts 34.0"], "moments_of_the_structures_atoms_bohr_magnetons": [0.0, 0.0, 0.0, 0.0, 0.0, 0.0, 0.0, 0.0, -0.0, 0.0, 0.0, -0.0, -0.0, 0.0, 0.0, 0.0, 0.0, 0.02, 0.01, 0.05, 1.52, 1.52, 3.04, -0.05, 1.45, 1.46, 2.99, -0.01, 1.47, 1.47, 3.03, -0.01, 1.49, 1.47, 3.03, -0.0, 1.45, 1.46, 3.02, -0.0, 1.31, 1.48, 2.91, -0.0], "structure": {"cell_A": [[3.843, 0.0, 0.0], [0.0, 5.434, 0.0], [0.0, 0.0, 43.2]], "symbols": "Ga P Ga P Ga P Ga P Ga P Ga P Ga P Ga P Ga P Ga P Co Co Fe Si Co Co Fe Si Co Co Fe Si Co Co Fe Si Co Co Fe Si Co Co Fe Si", "substrate_atoms": 20, "positions_from_the_learned_potential_A": [[1.92, 2.34, 7.4], [3.84, 1.2, 6.8], [3.84, 0.0, 8.85], [1.92, 4.08, 8.93], [1.92, 2.7, 10.86], [3.84, 1.34, 10.82], [0.0, 0.0, 12.76], [1.92, 4.08, 12.76], [1.92, 2.72, 14.68], [0.0, 1.36, 14.68], [0.0, 0.0, 16.6], [1.92, 4.08, 16.6], [1.92, 2.72, 18.52], [0.0, 1.36, 18.52], [3.84, 5.42, 20.4], [1.92, 4.07, 20.46], [1.92, 2.73, 22.39], [3.84, 1.38, 22.31], [0.06, 0.05, 24.15], [1.91, 3.97, 24.4], [3.48, 0.1, 36.4], [3.48, 2.81, 36.4], [1.55, 1.46, 36.4], [1.55, 4.17, 36.4], [1.55, 2.81, 34.37], [1.55, 0.1, 34.37], [3.48, 4.17, 34.37], [3.48, 1.46, 34.37], [3.48, 0.1, 32.33], [3.48, 2.81, 32.33], [1.55, 1.46, 32.33], [1.55, 4.17, 32.33], [1.55, 2.81, 30.3], [1.55, 0.1, 30.3], [3.48, 4.17, 30.3], [3.48, 1.46, 30.3], [3.48, 0.1, 28.26], [3.48, 2.81, 28.26], [1.55, 1.46, 28.26], [1.55, 4.17, 28.26], [1.55, 2.81, 26.23], [1.55, 0.1, 26.23], [3.48, 4.17, 26.23], [3.48, 1.46, 26.23]], "relaxed_positions_A": [[1.92, 2.34, 7.4], [3.84, 1.2, 6.8], [3.84, 0.0, 8.85], [1.92, 4.08, 8.93], [1.92, 2.7, 10.86], [3.84, 1.34, 10.82], [0.0, 0.0, 12.76], [1.92, 4.08, 12.76], [1.92, 2.72, 14.68], [0.0, 1.36, 14.68], [0.0, 0.0, 16.6], [1.92, 4.08, 16.6], [1.92, 2.72, 18.52], [0.0, 1.36, 18.52], [3.84, 5.42, 20.44], [1.92, 4.07, 20.46], [1.92, 2.73, 22.4], [3.84, 1.37, 22.35], [0.0, 0.07, 24.24], [1.92, 3.9, 24.45], [3.8, -0.02, 36.38], [3.8, 2.7, 36.38], [1.88, 1.34, 36.38], [1.88, 4.06, 36.38], [1.88, 2.7, 34.35], [1.88, -0.02, 34.35], [3.8, 4.06, 34.35], [3.8, 1.34, 34.35], [3.8, -0.02, 32.31], [3.8, 2.7, 32.31], [1.88, 1.34, 32.31], [1.88, 4.06, 32.31], [1.88, 2.69, 30.31], [1.88, -0.01, 30.31], [3.8, 4.05, 30.32], [3.8, 1.34, 30.31], [3.8, -0.05, 28.29], [3.8, 2.72, 28.32], [1.88, 1.32, 28.29], [1.88, 4.06, 28.3], [1.88, 2.7, 26.35], [1.88, 0.0, 26.26], [3.8, 3.99, 26.17], [3.8, 1.38, 26.39]], "largest_force_eV_per_A": 0.053}, "run_times": ["structure search with the learned potential PET-MAD and D3 (44 atoms): 103 s on 16 vCPUs (AMD EPYC).", "r²SCAN+rVV10 potentials and edges of a bulk crystal in our DFT code (2 atoms): 3 s on 16 vCPUs (AMD EPYC).", "HSE06 band edges of a bulk crystal in our DFT code (2 atoms): 8 s on 16 vCPUs (Intel Xeon).", "r²SCAN+rVV10 relaxation of a slab in our DFT code, 3 runs (20 to 44 atoms): 11 to 957 s each on 16 vCPUs (AMD EPYC, Intel Xeon).", "r²SCAN+rVV10 single point of a slab in our DFT code, 3 runs (20 to 44 atoms): 11 to 450 s each on 16 vCPUs (AMD EPYC, Intel Xeon)."]}